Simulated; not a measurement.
{"material": "P-3m1 HfS₂(0001) on Ia-3 Dy₂O₃(110)", "family": "junctions of semiconductors and insulators", "design": {"substrate": "Dy2O3", "film": "HfS2", "fit": 1}, "method": "One abrupt interface between two stoichiometric slabs in vacuum, at 0 K, with the film strained to the substrate. Indices are on the axes of each space group's standard setting. Each crystal was relaxed beforehand in r²SCAN+rVV10 in VASP. The learned potential PET-MAD ranked its faces and endings, and with D3 chose the arrangement, and but for magnetic metals and some other magnets set the film's thinning and inner displacements and each slab's far face, which DFT holds as they are. r²SCAN+rVV10 in our DFT code (PAW, 480 eV, dipole correction) relaxed up to 6 Å on each side of the interface, and the same atoms of each slab alone, for up to three pairs of endings. The values are those of the pair with the highest work of separation less the cost of its two cuts, which is the potential's less what the bare slabs gain in DFT. Band edges are those of the unstrained bulk crystals in HSE06, plus any spin–orbit shift from r²SCAN in VASP, lined up by the atoms' potentials in each slab's middle, and followed to the interface along any field there.", "check_against_measurements": {"summary": "The valence offsets were compared with published measurements on 103 pairs, whatever face was measured, and the conduction offsets on 40, many of them derived from measured gaps. They were 0.91 and 0.93 eV off (root mean square). Half of the valence offsets were within 0.38 eV, but 19 missed by over 1 eV, and the worst by 3.9 eV. Sorted afterwards, those with a face that is said to be made neutral by a partly filled plane, or with a warning of a field, did no better than predicting no change, and those with a gap of over 6 eV were about 1.2 eV off. The work and the dipole are unchecked. About a fifth of the library was added after this comparison: most of its magnets, ordered alloys and semimetals, every crystal of over 24 atoms, and those with Pr, Nd or a noble gas.", "properties": {"valence offset": {"bar": "missed, with a mean error in a change of 0.92 eV, against a bar of 0.35 and 1.76 for predicting no change", "least_change_taken_as_resolved": "0.95 eV"}, "conduction offset": {"bar": "missed, with a mean error in a change of 0.70 eV, against a bar of 0.35 and 1.42 for predicting no change", "least_change_taken_as_resolved": "0.95 eV"}}}, "known_limit": "Where our DFT code holds a lanthanide's 4f shell in the core, it uses pslibrary's PAW files with an added f projector. That projector was set by agreement with VASP, so a repeat in VASP isn't wholly independent.", "warnings": ["The 4f electrons of Dy are held in the core, as for a trivalent atom, by pslibrary's PAW files with an added f projector that was set by agreement with VASP.", "Only those faces of Dy₂O₃ that have small cells were tried, so it may have one of lower energy.", "Nothing tests how far the two crystals would react in time, or whether this interface could be grown. Other faces, endings or oxygen contents can give very different values."], "substrate": {"formula": "Dy2O3", "space_group": "Ia-3", "lattice_lengths_A": [10.57, 10.57, 10.57], "face": "(110)", "cells_in_the_ending": 1, "outer_planes_before_relaxing": "Dy₃O₃, DyO₃ at 0.4 Å, DyO₃ at 1.9 Å, Dy₃O₂ at 2.2 Å", "on_the_relaxed_bare_face": "each element's outermost atom lies at a depth of 0.0 Å for O and 0.0 Å for Dy", "hse06_gap_eV": 5.49, "r2scan_rvv10_gap_without_spin_orbit_coupling_eV": 4.43, "spin_orbit_coupling_included": true, "bare_ionisation_energy_eV": 5.86, "bare_electron_affinity_eV": 0.37}, "film": {"formula": "HfS2", "space_group": "P-3m1", "lattice_lengths_A": [3.63, 3.63, 5.885], "face": "(0001)", "cells_in_the_ending": 1, "outer_planes_before_relaxing": "S, Hf at 1.4 Å, S at 2.9 Å", "on_the_relaxed_bare_face": "each element's outermost atom lies at a depth of 0.0 Å for S and 1.5 Å for Hf", "note": "The lattice lengths are the unstrained crystal's, and the bare levels the strained film's.", "hse06_gap_eV": 1.85, "r2scan_rvv10_gap_without_spin_orbit_coupling_eV": 1.33, "spin_orbit_coupling_included": true, "bare_ionisation_energy_eV": 6.65, "bare_electron_affinity_eV": 4.8}, "fit": "15 cells of HfS₂(0001) on 2 of Dy₂O₃(110), with [4-510] along [1-1-1], in 158.0 Å² and 380 atoms; the film is strained by −2.9% and −4.9% in the plane and +3.7% along its normal", "values": {"valence_offset_eV": -0.11, "conduction_offset_eV": -3.76, "work_of_separation_J_per_m2": 0.46, "shortest_distance_across_A": 2.81, "interface_dipole_eV": 0.68, "alignment": "between types I and II, as the two valence edges are nearly level"}, "standard_errors": {"valence_offset_eV": 0.04, "conduction_offset_eV": 0.04, "interface_dipole_eV": 0.06, "shortest_distance_across_A": 0.02}, "definitions": {"valence_offset_eV": "The film's valence edge less the substrate's.", "conduction_offset_eV": "The film's conduction edge less the substrate's.", "work_of_separation_J_per_m2": "The energy to part the interface into two relaxed slabs, with the film still strained.", "shortest_distance_across_A": "The shortest distance between an atom of the substrate and one of the film.", "interface_dipole_eV": "How far joining raises the film's levels against the substrate's, from where a common vacuum level puts them.", "standard_errors": "Rough allowances for tied endings, a field in a slab, charge in r²SCAN's bands or a semimetal's gap on the k-mesh. They aren't statistical, and leave out the method's own error."}, "search": ["the learned potential PET-MAD, with D3's dispersion, relaxed 32 placings of 2 pairs of endings, and has a work of separation of 0.72 J/m² for this one", "Dy₂O₃ ends, before relaxing and in one cell of its face, in Dy₃O₃, DyO₃ at 0.4 Å, DyO₃ at 1.9 Å, Dy₃O₂ at 2.2 Å", "HfS₂ ends, before relaxing and in one cell of its face, in S, Hf at 1.4 Å, S at 2.9 Å", "the potential has no spin, and was given Y in place of Dy"], "other_endings": ["in the same DFT with Dy₂O₃ ending in DyO₃, Dy₃O₂ at 0.4 Å, O at 0.6 Å, Dy₃O₃ at 2.1 Å, which ranks 0.01 J/m² behind: valence offset −0.04 eV, conduction offset −3.68 eV, dipole +0.55 eV and work of separation 0.46 J/m², with a bare ionisation energy of 6.06 eV for Dy₂O₃ and S–O nearest across (its joined cell's furthest atom, of O, moved 0.30 Å)", "another pair of endings ties with the first, in this ranking or in the potential's alone, so its values could have come first"], "bonding": "shortest distance across 2.81 Å (S–O, the film's atom first); contacts within 1.17 times their covalent radii and 0.7 Å of both atoms' shortest: S–Dy 7.0 per nm² at 2.93–3.46 Å", "structure": {"cell_A": [[9.154, 0.0, 0.0], [3.051, 17.26, 0.0], [0.0, 0.0, 56.0]], "symbols": "O Dy O O Dy Dy O O Dy O Dy O O O Dy Dy O O O Dy O Dy O O Dy Dy O O Dy O Dy O O O Dy Dy O O O Dy O Dy O O Dy Dy O O Dy O Dy O O O Dy Dy O O O Dy O Dy O O Dy Dy O O Dy O Dy O O O Dy Dy O O O Dy O Dy O O Dy Dy O O Dy O Dy O O O Dy Dy O O O Dy O Dy O O Dy Dy O O Dy O Dy O O O Dy Dy O O O Dy O Dy O O Dy Dy O O Dy O Dy O O O Dy Dy O O O Dy O Dy O O Dy Dy O O Dy O Dy O O O Dy Dy O O O Dy O Dy O O Dy Dy O O Dy O Dy O O O Dy Dy O O O Dy O Dy O O Dy Dy O O Dy O Dy O O O Dy Dy O O O Dy S Hf S S Hf S S Hf S S Hf S S Hf S S Hf S S Hf S S Hf S S Hf S S Hf S S Hf S S Hf S S Hf S S Hf S S Hf S S Hf S S Hf S S Hf S S Hf S S Hf S S Hf S S Hf S S Hf S S Hf S S Hf S S Hf S S Hf S S Hf S S Hf S S Hf S S Hf S S Hf S S Hf S S Hf S S Hf S S Hf S S Hf S S Hf S S Hf S S Hf S S Hf S S Hf S S Hf S S Hf S S Hf S S Hf S S Hf S S Hf S S Hf S S Hf S S Hf S S Hf S S Hf S S Hf S S Hf S S Hf S S Hf S S Hf S S Hf S S Hf S", "substrate_atoms": 200, "positions_from_the_learned_potential_A": [[0.85, 4.25, 7.52], [4.31, 0.21, 7.7], [3.82, 2.33, 7.58], [6.64, 5.92, 7.73], [1.54, 2.22, 7.88], [4.6, 6.52, 7.91], [2.44, 6.97, 7.77], [8.49, 1.95, 8.09], [7.91, 4.16, 8.06], [2.26, 0.02, 8.12], [1.72, 5.34, 9.23], [5.24, 7.82, 9.47], [5.24, 0.81, 9.53], [4.03, 5.22, 9.5], [4.4, 2.99, 9.62], [7.44, 7.25, 9.54], [6.59, 3.38, 9.76], [2.08, 3.1, 9.8], [8.69, 5.39, 9.76], [7.47, 1.25, 9.87], [8.42, 8.53, 11.18], [4.37, 6.62, 11.3], [2.05, 6.43, 11.25], [8.69, 2.31, 11.44], [7.64, 4.32, 11.52], [7.62, 17.26, 11.53], [6.58, 6.33, 11.58], [4.05, 2.21, 11.74], [1.73, 2.02, 11.74], [6.84, 0.07, 11.84], [7.82, 7.41, 13.14], [6.58, 3.23, 13.22], [4.05, 5.57, 13.23], [8.68, 5.25, 13.31], [1.72, 5.67, 13.38], [7.82, 1.36, 13.38], [2.05, 3.46, 13.46], [10.01, 7.83, 13.54], [0.85, 0.8, 13.55], [4.38, 3.38, 13.62], [3.9, 8.62, 14.93], [7.43, 4.45, 15.01], [6.83, 6.71, 15.02], [3.78, 1.84, 15.16], [4.58, 6.47, 15.25], [1.53, 2.16, 15.25], [8.43, 2.48, 15.34], [2.32, 6.24, 15.48], [1.72, 8.49, 15.49], [5.25, 4.32, 15.57], [7.82, 0.94, 16.88], [2.2, 3.51, 16.95], [8.3, 5.11, 16.96], [1.0, 0.86, 17.04], [7.43, 7.27, 17.12], [4.38, 2.96, 17.12], [9.63, 7.7, 17.2], [5.11, 7.37, 17.27], [5.63, 1.09, 17.28], [1.33, 5.53, 17.36], [5.38, 4.23, 18.67], [1.33, 2.3, 18.75], [8.16, 2.11, 18.76], [2.58, 6.61, 18.9], [4.58, 0.0, 18.99], [7.63, 4.32, 18.99], [3.53, 2.02, 19.08], [7.1, 6.52, 19.22], [4.77, 6.33, 19.23], [9.88, 4.4, 19.31], [4.79, 3.11, 20.65], [9.61, 7.54, 20.67], [1.0, 1.25, 20.68], [5.64, 0.93, 20.76], [7.83, 1.36, 20.87], [1.74, 5.66, 20.88], [5.11, 7.78, 20.9], [6.98, 3.55, 21.01], [3.91, 5.13, 20.99], [7.41, 7.68, 21.11], [0.9, 4.28, 22.42], [4.39, 0.11, 22.51], [3.77, 2.35, 22.45], [6.81, 6.19, 22.69], [1.52, 2.14, 22.78], [4.54, 6.51, 22.84], [2.3, 6.77, 22.8], [8.42, 1.91, 22.96], [7.82, 4.21, 23.07], [5.25, 17.24, 23.1], [1.75, 5.14, 24.33], [5.32, 7.95, 24.38], [5.28, 0.81, 24.37], [3.99, 5.05, 24.3], [4.36, 2.95, 24.52], [7.4, 7.25, 24.54], [6.57, 3.28, 24.53], [2.11, 3.0, 24.69], [8.78, 5.6, 24.63], [7.31, 1.21, 24.71], [6.96, 12.88, 7.52], [10.41, 8.84, 7.7], [9.93, 10.96, 7.58], [3.59, 14.55, 7.73], [7.64, 10.85, 7.88], [10.71, 15.15, 7.91], [8.55, 15.6, 7.77], [5.44, 10.58, 8.09], [4.86, 12.79, 8.06], [8.37, 8.65, 8.12], [7.82, 13.97, 9.23], [11.35, 16.45, 9.47], [2.19, 9.44, 9.53], [10.14, 13.85, 9.5], [10.5, 11.62, 9.62], [4.39, 15.88, 9.54], [3.54, 12.01, 9.76], [8.18, 11.73, 9.8], [5.64, 14.02, 9.76], [4.41, 9.89, 9.87], [5.37, 17.16, 11.18], [10.47, 15.25, 11.3], [8.15, 15.06, 11.25], [5.64, 10.94, 11.44], [4.59, 12.95, 11.52], [10.67, 8.63, 11.53], [3.53, 14.96, 11.58], [10.15, 10.84, 11.74], [7.83, 10.65, 11.74], [3.79, 8.7, 11.84], [4.77, 16.04, 13.14], [3.53, 11.86, 13.22], [10.15, 14.2, 13.23], [5.63, 13.88, 13.31], [7.82, 14.3, 13.38], [4.77, 9.99, 13.38], [8.16, 12.09, 13.46], [6.95, 16.46, 13.54], [6.95, 9.44, 13.55], [10.48, 12.01, 13.62], [10.01, 17.25, 14.93], [4.38, 13.08, 15.01], [3.78, 15.34, 15.02], [9.88, 10.47, 15.16], [10.68, 15.1, 15.25], [7.63, 10.79, 15.25], [5.38, 11.11, 15.34], [8.43, 14.87, 15.48], [7.82, 17.12, 15.49], [11.35, 12.95, 15.57], [4.77, 9.57, 16.88], [8.3, 12.14, 16.95], [5.25, 13.74, 16.96], [7.1, 9.49, 17.04], [4.38, 15.9, 17.12], [10.48, 11.59, 17.12], [6.58, 16.33, 17.2], [11.21, 16.0, 17.27], [2.58, 9.72, 17.28], [7.43, 14.16, 17.36], [2.32, 12.86, 18.67], [7.43, 10.93, 18.75], [5.11, 10.74, 18.76], [8.68, 15.24, 18.9], [10.68, 8.63, 18.99], [4.58, 12.95, 18.99], [9.63, 10.65, 19.08], [4.05, 15.15, 19.22], [10.88, 14.96, 19.23], [6.83, 13.03, 19.31], [10.89, 11.74, 20.64], [6.56, 16.17, 20.67], [7.1, 9.87, 20.69], [2.58, 9.56, 20.76], [4.78, 9.99, 20.88], [7.84, 14.29, 20.89], [11.21, 16.41, 20.9], [3.93, 12.17, 21.01], [10.01, 13.76, 20.99], [4.36, 16.32, 21.09], [7.0, 12.9, 22.42], [10.49, 8.74, 22.51], [9.86, 10.97, 22.44], [3.75, 14.81, 22.65], [7.61, 10.76, 22.79], [10.63, 15.12, 22.84], [8.4, 15.4, 22.8], [5.35, 10.55, 22.97], [4.76, 12.84, 23.05], [8.3, 8.59, 23.13], [7.83, 13.76, 24.34], [11.42, 16.55, 24.38], [2.25, 9.45, 24.36], [10.06, 13.67, 24.32], [10.44, 11.56, 24.51], [4.35, 15.88, 24.49], [3.48, 11.92, 24.51], [8.18, 11.62, 24.68], [5.71, 14.23, 24.61], [4.27, 9.85, 24.75], [5.92, 16.87, 48.48], [4.15, 1.15, 46.98], [2.18, 1.54, 45.48], [5.9, 16.89, 42.44], [4.13, 1.17, 40.93], [2.16, 1.56, 39.43], [5.9, 16.89, 36.34], [4.13, 1.17, 34.83], [2.16, 1.56, 33.33], [5.9, 16.9, 30.4], [4.1, 1.17, 28.88], [2.14, 1.54, 27.36], [5.31, 13.41, 48.48], [6.59, 14.95, 46.98], [4.62, 15.35, 45.48], [5.29, 13.44, 42.44], [6.57, 14.98, 40.93], [4.6, 15.37, 39.43], [5.29, 13.44, 36.34], [6.57, 14.98, 34.83], [4.6, 15.37, 33.33], [5.28, 13.44, 30.34], [6.58, 15.0, 28.89], [4.59, 15.42, 27.4], [11.82, 15.72, 48.48], [3.95, 17.26, 46.98], [8.08, 0.39, 45.48], [11.8, 15.74, 42.44], [0.88, 0.02, 40.93], [8.06, 0.41, 39.43], [11.8, 15.74, 36.34], [0.88, 0.02, 34.83], [8.06, 0.41, 33.33], [11.78, 15.74, 30.38], [0.88, 0.06, 28.96], [8.07, 0.44, 27.41], [4.7, 9.96, 48.48], [5.98, 11.5, 46.98], [4.01, 11.9, 45.48], [4.68, 9.98, 42.44], [5.96, 11.53, 40.93], [3.99, 11.92, 39.43], [4.68, 9.98, 36.34], [5.96, 11.53, 34.83], [3.99, 11.92, 33.33], [4.7, 9.97, 30.31], [5.96, 11.56, 28.83], [3.99, 11.95, 27.35], [11.21, 12.26, 48.48], [3.34, 13.8, 46.98], [10.52, 14.2, 45.48], [11.19, 12.29, 42.44], [3.32, 13.83, 40.93], [10.5, 14.22, 39.43], [11.19, 12.29, 36.34], [3.32, 13.83, 34.83], [10.5, 14.22, 33.33], [11.18, 12.29, 30.36], [3.3, 13.83, 28.86], [10.5, 14.26, 27.36], [8.56, 14.56, 48.48], [9.85, 16.11, 46.98], [7.88, 16.5, 45.48], [8.54, 14.59, 42.44], [9.83, 16.13, 40.93], [7.86, 16.52, 39.43], [8.54, 14.59, 36.34], [9.83, 16.13, 34.83], [7.86, 16.52, 33.33], [8.53, 14.6, 30.39], [9.81, 16.13, 28.89], [7.85, 16.53, 27.35], [4.09, 6.51, 48.48], [5.37, 8.05, 46.98], [3.4, 8.45, 45.48], [4.07, 6.53, 42.44], [5.35, 8.08, 40.93], [3.38, 8.47, 39.43], [4.07, 6.53, 36.34], [5.35, 8.08, 34.83], [3.38, 8.47, 33.33], [4.05, 6.57, 30.27], [5.36, 8.09, 28.77], [3.36, 8.5, 27.3], [10.6, 8.81, 48.48], [2.73, 10.35, 46.98], [9.91, 10.75, 45.48], [10.58, 8.83, 42.44], [2.71, 10.38, 40.93], [9.89, 10.77, 39.43], [10.58, 8.83, 36.34], [2.71, 10.38, 34.83], [9.89, 10.77, 33.33], [10.55, 8.84, 30.3], [2.73, 10.4, 28.87], [9.89, 10.81, 27.34], [7.95, 11.11, 48.48], [9.24, 12.65, 46.98], [7.27, 13.05, 45.48], [7.93, 11.14, 42.44], [9.22, 12.68, 40.93], [7.25, 13.07, 39.43], [7.93, 11.14, 36.34], [9.22, 12.68, 34.83], [7.25, 13.07, 33.33], [7.92, 11.13, 30.31], [9.23, 12.72, 28.87], [7.25, 13.11, 27.36], [3.48, 3.06, 48.48], [4.76, 4.6, 46.98], [2.79, 4.99, 45.48], [3.46, 3.08, 42.44], [4.74, 4.62, 40.93], [2.77, 5.02, 39.43], [3.46, 3.08, 36.34], [4.74, 4.62, 34.83], [2.77, 5.02, 33.33], [3.44, 3.13, 30.31], [4.72, 4.65, 28.81], [2.75, 5.03, 27.3], [9.99, 5.36, 48.48], [2.12, 6.9, 46.98], [9.3, 7.3, 45.48], [9.97, 5.38, 42.44], [2.1, 6.93, 40.93], [9.28, 7.32, 39.43], [9.97, 5.38, 36.34], [2.1, 6.93, 34.83], [9.28, 7.32, 33.33], [9.94, 5.42, 30.28], [2.07, 6.95, 28.81], [9.28, 7.36, 27.25], [7.34, 7.66, 48.48], [8.63, 9.2, 46.98], [6.66, 9.6, 45.48], [7.32, 7.68, 42.44], [8.61, 9.23, 40.93], [6.64, 9.62, 39.43], [7.32, 7.68, 36.34], [8.61, 9.23, 34.83], [6.64, 9.62, 33.33], [7.31, 7.69, 30.26], [8.59, 9.25, 28.81], [6.63, 9.66, 27.23], [9.38, 1.91, 48.48], [1.51, 3.45, 46.98], [8.69, 3.84, 45.48], [9.36, 1.93, 42.44], [1.49, 3.47, 40.93], [8.67, 3.87, 39.43], [9.36, 1.93, 36.34], [1.49, 3.47, 34.83], [8.67, 3.87, 33.33], [9.35, 1.99, 30.4], [1.47, 3.48, 28.82], [8.64, 3.83, 27.31], [6.73, 4.21, 48.48], [8.02, 5.75, 46.98], [6.05, 6.15, 45.48], [6.71, 4.23, 42.44], [8.0, 5.78, 40.93], [6.03, 6.17, 39.43], [6.71, 4.23, 36.34], [8.0, 5.78, 34.83], [6.03, 6.17, 33.33], [6.68, 4.31, 30.32], [7.99, 5.78, 28.75], [6.0, 6.17, 27.24], [6.12, 0.76, 48.48], [7.41, 2.3, 46.98], [5.44, 2.69, 45.48], [6.1, 0.78, 42.44], [7.39, 2.32, 40.93], [5.42, 2.72, 39.43], [6.1, 0.78, 36.34], [7.39, 2.32, 34.83], [5.42, 2.72, 33.33], [6.08, 0.8, 30.37], [7.37, 2.37, 28.93], [5.42, 2.7, 27.36]], "relaxed_positions_A": [[0.85, 4.25, 7.52], [4.31, 0.21, 7.7], [3.82, 2.33, 7.58], [6.64, 5.92, 7.73], [1.54, 2.22, 7.88], [4.6, 6.52, 7.91], [2.44, 6.97, 7.77], [8.49, 1.95, 8.09], [7.91, 4.16, 8.06], [2.26, 0.02, 8.12], [1.72, 5.34, 9.23], [5.24, 7.82, 9.47], [5.24, 0.81, 9.53], [4.03, 5.22, 9.5], [4.4, 2.99, 9.62], [7.44, 7.25, 9.54], [6.59, 3.38, 9.76], [2.08, 3.1, 9.8], [8.69, 5.39, 9.76], [7.47, 1.25, 9.87], [8.42, 8.53, 11.18], [4.37, 6.62, 11.3], [2.05, 6.43, 11.25], [8.69, 2.31, 11.44], [7.64, 4.32, 11.52], [7.62, 17.26, 11.53], [6.58, 6.33, 11.58], [4.05, 2.21, 11.74], [1.73, 2.02, 11.74], [6.84, 0.07, 11.84], [7.82, 7.41, 13.14], [6.58, 3.23, 13.22], [4.05, 5.57, 13.23], [8.68, 5.25, 13.31], [1.72, 5.67, 13.38], [7.82, 1.36, 13.38], [2.05, 3.46, 13.46], [10.01, 7.83, 13.54], [0.85, 0.8, 13.55], [4.38, 3.38, 13.62], [3.9, 8.62, 14.93], [7.43, 4.45, 15.01], [6.83, 6.71, 15.02], [3.78, 1.84, 15.16], [4.58, 6.47, 15.25], [1.53, 2.16, 15.25], [8.43, 2.48, 15.34], [2.32, 6.24, 15.48], [1.72, 8.49, 15.49], [5.25, 4.32, 15.57], [7.82, 0.94, 16.88], [2.2, 3.51, 16.95], [8.3, 5.11, 16.96], [1.0, 0.86, 17.04], [7.43, 7.27, 17.12], [4.38, 2.96, 17.12], [9.63, 7.7, 17.2], [5.11, 7.37, 17.27], [5.63, 1.09, 17.28], [1.33, 5.53, 17.36], [5.38, 4.23, 18.67], [1.33, 2.3, 18.75], [8.16, 2.11, 18.76], [2.58, 6.61, 18.9], [4.58, 0.0, 18.99], [7.63, 4.32, 18.99], [3.53, 2.02, 19.08], [7.1, 6.52, 19.22], [4.77, 6.33, 19.23], [9.88, 4.4, 19.31], [4.79, 3.11, 20.61], [9.62, 7.53, 20.68], [1.0, 1.24, 20.7], [5.63, 0.93, 20.77], [7.82, 1.36, 20.84], [1.74, 5.66, 20.85], [5.11, 7.78, 20.92], [6.97, 3.54, 21.03], [3.91, 5.13, 21.01], [7.41, 7.68, 21.07], [0.9, 4.27, 22.42], [4.39, 0.1, 22.47], [3.76, 2.35, 22.44], [6.83, 6.19, 22.68], [1.52, 2.13, 22.75], [4.54, 6.51, 22.81], [2.3, 6.77, 22.8], [8.42, 1.92, 22.94], [7.83, 4.2, 23.04], [5.26, 17.24, 23.08], [1.75, 5.14, 24.27], [5.33, 7.92, 24.39], [5.31, 0.8, 24.35], [3.99, 5.04, 24.29], [4.37, 2.93, 24.46], [7.41, 7.25, 24.48], [6.58, 3.29, 24.55], [2.11, 2.98, 24.71], [8.78, 5.58, 24.66], [7.33, 1.2, 24.67], [6.96, 12.88, 7.52], [10.41, 8.84, 7.7], [9.93, 10.96, 7.58], [3.59, 14.55, 7.73], [7.64, 10.85, 7.88], [10.71, 15.15, 7.91], [8.55, 15.6, 7.77], [5.44, 10.58, 8.09], [4.86, 12.79, 8.06], [8.37, 8.65, 8.12], [7.82, 13.97, 9.23], [11.35, 16.45, 9.47], [2.19, 9.44, 9.53], [10.14, 13.85, 9.5], [10.5, 11.62, 9.62], [4.39, 15.88, 9.54], [3.54, 12.01, 9.76], [8.18, 11.73, 9.8], [5.64, 14.02, 9.76], [4.41, 9.89, 9.87], [5.37, 17.16, 11.18], [10.47, 15.25, 11.3], [8.15, 15.06, 11.25], [5.64, 10.94, 11.44], [4.59, 12.95, 11.52], [10.67, 8.63, 11.53], [3.53, 14.96, 11.58], [10.15, 10.84, 11.74], [7.83, 10.65, 11.74], [3.79, 8.7, 11.84], [4.77, 16.04, 13.14], [3.53, 11.86, 13.22], [10.15, 14.2, 13.23], [5.63, 13.88, 13.31], [7.82, 14.3, 13.38], [4.77, 9.99, 13.38], [8.16, 12.09, 13.46], [6.95, 16.46, 13.54], [6.95, 9.44, 13.55], [10.48, 12.01, 13.62], [10.01, 17.25, 14.93], [4.38, 13.08, 15.01], [3.78, 15.34, 15.02], [9.88, 10.47, 15.16], [10.68, 15.1, 15.25], [7.63, 10.79, 15.25], [5.38, 11.11, 15.34], [8.43, 14.87, 15.48], [7.82, 17.12, 15.49], [11.35, 12.95, 15.57], [4.77, 9.57, 16.88], [8.3, 12.14, 16.95], [5.25, 13.74, 16.96], [7.1, 9.49, 17.04], [4.38, 15.9, 17.12], [10.48, 11.59, 17.12], [6.58, 16.33, 17.2], [11.21, 16.0, 17.27], [2.58, 9.72, 17.28], [7.43, 14.16, 17.36], [2.32, 12.86, 18.67], [7.43, 10.93, 18.75], [5.11, 10.74, 18.76], [8.68, 15.24, 18.9], [10.68, 8.63, 18.99], [4.58, 12.95, 18.99], [9.63, 10.65, 19.08], [4.05, 15.15, 19.22], [10.88, 14.96, 19.23], [6.83, 13.03, 19.31], [10.89, 11.74, 20.61], [6.56, 16.16, 20.68], [7.1, 9.86, 20.7], [2.58, 9.56, 20.77], [4.77, 9.99, 20.85], [7.84, 14.29, 20.84], [11.21, 16.41, 20.92], [3.92, 12.17, 21.03], [10.01, 13.76, 21.01], [4.36, 16.32, 21.06], [6.99, 12.9, 22.42], [10.49, 8.73, 22.47], [9.85, 10.98, 22.44], [3.76, 14.81, 22.65], [7.61, 10.75, 22.75], [10.63, 15.12, 22.81], [8.4, 15.39, 22.79], [5.35, 10.55, 22.96], [4.77, 12.82, 23.04], [8.31, 8.6, 23.1], [7.83, 13.76, 24.27], [11.43, 16.53, 24.39], [2.27, 9.44, 24.33], [10.07, 13.67, 24.31], [10.44, 11.55, 24.46], [4.36, 15.88, 24.44], [3.51, 11.92, 24.57], [8.19, 11.61, 24.69], [5.71, 14.21, 24.64], [4.3, 9.83, 24.71], [5.91, 16.87, 48.46], [4.15, 1.15, 46.96], [2.18, 1.54, 45.46], [5.89, 16.89, 42.42], [4.13, 1.17, 40.91], [2.16, 1.57, 39.41], [5.89, 16.89, 36.32], [4.13, 1.17, 34.81], [2.16, 1.57, 33.31], [5.9, 16.91, 30.4], [4.1, 1.2, 28.87], [2.15, 1.56, 27.36], [5.3, 13.41, 48.46], [6.59, 14.96, 46.96], [4.62, 15.35, 45.46], [5.28, 13.44, 42.42], [6.57, 14.98, 40.91], [4.6, 15.37, 39.41], [5.28, 13.44, 36.32], [6.57, 14.98, 34.81], [4.6, 15.37, 33.31], [5.28, 13.46, 30.35], [6.57, 15.01, 28.88], [4.59, 15.42, 27.4], [11.81, 15.72, 48.46], [3.95, 17.26, 46.96], [8.08, 0.39, 45.46], [11.79, 15.74, 42.42], [0.88, 0.02, 40.91], [8.06, 0.42, 39.41], [11.79, 15.74, 36.32], [0.88, 0.02, 34.81], [8.06, 0.42, 33.31], [11.79, 15.76, 30.38], [0.88, 0.07, 28.94], [8.07, 0.44, 27.41], [4.69, 9.96, 48.46], [5.98, 11.5, 46.96], [4.01, 11.9, 45.46], [4.67, 9.99, 42.42], [5.96, 11.53, 40.91], [3.99, 11.92, 39.41], [4.67, 9.99, 36.32], [5.96, 11.53, 34.81], [3.99, 11.92, 33.31], [4.69, 9.99, 30.31], [5.94, 11.58, 28.81], [3.97, 11.97, 27.34], [11.2, 12.26, 48.46], [3.34, 13.8, 46.96], [10.52, 14.2, 45.46], [11.18, 12.29, 42.42], [3.32, 13.83, 40.91], [10.5, 14.22, 39.41], [11.18, 12.29, 36.32], [3.32, 13.83, 34.81], [10.5, 14.22, 33.31], [11.17, 12.31, 30.36], [3.29, 13.85, 28.86], [10.5, 14.27, 27.35], [8.56, 14.57, 48.46], [9.85, 16.11, 46.96], [7.88, 16.5, 45.46], [8.54, 14.59, 42.42], [9.83, 16.13, 40.91], [7.86, 16.52, 39.41], [8.54, 14.59, 36.32], [9.83, 16.13, 34.81], [7.86, 16.52, 33.31], [8.53, 14.61, 30.38], [9.81, 16.14, 28.88], [7.85, 16.55, 27.37], [4.08, 6.51, 48.46], [5.37, 8.05, 46.96], [3.4, 8.45, 45.46], [4.06, 6.53, 42.42], [5.35, 8.08, 40.91], [3.38, 8.47, 39.41], [4.06, 6.53, 36.32], [5.35, 8.08, 34.81], [3.38, 8.47, 33.31], [4.05, 6.58, 30.28], [5.35, 8.11, 28.78], [3.35, 8.52, 27.3], [10.59, 8.81, 48.46], [2.73, 10.35, 46.96], [9.91, 10.75, 45.46], [10.57, 8.83, 42.42], [2.71, 10.38, 40.91], [9.89, 10.77, 39.41], [10.57, 8.83, 36.32], [2.71, 10.38, 34.81], [9.89, 10.77, 33.31], [10.56, 8.86, 30.3], [2.72, 10.43, 28.86], [9.89, 10.82, 27.33], [7.95, 11.11, 48.46], [9.24, 12.65, 46.96], [7.27, 13.05, 45.46], [7.93, 11.14, 42.42], [9.22, 12.68, 40.91], [7.25, 13.07, 39.41], [7.93, 11.14, 36.32], [9.22, 12.68, 34.81], [7.25, 13.07, 33.31], [7.92, 11.15, 30.31], [9.21, 12.73, 28.85], [7.24, 13.13, 27.35], [3.47, 3.06, 48.46], [4.76, 4.6, 46.96], [2.79, 5.0, 45.46], [3.45, 3.08, 42.42], [4.74, 4.63, 40.91], [2.77, 5.02, 39.41], [3.45, 3.08, 36.32], [4.74, 4.63, 34.81], [2.77, 5.02, 33.31], [3.43, 3.15, 30.31], [4.71, 4.66, 28.8], [2.75, 5.05, 27.29], [9.98, 5.36, 48.46], [2.12, 6.9, 46.96], [9.3, 7.3, 45.46], [9.96, 5.38, 42.42], [2.1, 6.93, 40.91], [9.28, 7.32, 39.41], [9.96, 5.38, 36.32], [2.1, 6.93, 34.81], [9.28, 7.32, 33.31], [9.93, 5.43, 30.27], [2.07, 6.96, 28.79], [9.27, 7.37, 27.26], [7.34, 7.66, 48.46], [8.63, 9.2, 46.96], [6.66, 9.6, 45.46], [7.32, 7.68, 42.42], [8.61, 9.23, 40.91], [6.64, 9.62, 39.41], [7.32, 7.68, 36.32], [8.61, 9.23, 34.81], [6.64, 9.62, 33.31], [7.31, 7.7, 30.26], [8.59, 9.27, 28.8], [6.63, 9.67, 27.26], [9.37, 1.91, 48.46], [1.51, 3.45, 46.96], [8.69, 3.84, 45.46], [9.35, 1.93, 42.42], [1.49, 3.47, 40.91], [8.67, 3.87, 39.41], [9.35, 1.93, 36.32], [1.49, 3.47, 34.81], [8.67, 3.87, 33.31], [9.35, 2.0, 30.37], [1.45, 3.5, 28.79], [8.63, 3.85, 27.3], [6.73, 4.21, 48.46], [8.02, 5.75, 46.96], [6.05, 6.15, 45.46], [6.71, 4.23, 42.42], [8.0, 5.78, 40.91], [6.03, 6.17, 39.41], [6.71, 4.23, 36.32], [8.0, 5.78, 34.81], [6.03, 6.17, 33.31], [6.68, 4.31, 30.31], [7.98, 5.79, 28.74], [5.99, 6.19, 27.25], [6.12, 0.76, 48.46], [7.41, 2.3, 46.96], [5.44, 2.69, 45.46], [6.1, 0.78, 42.42], [7.39, 2.32, 40.91], [5.42, 2.72, 39.41], [6.1, 0.78, 36.32], [7.39, 2.32, 34.81], [5.42, 2.72, 33.31], [6.08, 0.81, 30.37], [7.37, 2.37, 28.9], [5.42, 2.72, 27.36]], "largest_force_eV_per_A": 0.018}, "notes_on_the_results": {"warnings": ["In the slab of HfS₂, the elements' potentials have shifted from the bulk's by amounts that differ by 0.40 eV, and their mean places its edges."]}, "run_times": ["structure search with the learned potential PET-MAD and D3 (380 atoms): 825 s on 16 vCPUs (AMD EPYC).", "r²SCAN+rVV10 potentials and edges of a bulk crystal in our DFT code, 2 runs (3 to 40 atoms): 5 to 9 s each on 16 vCPUs (AMD EPYC).", "HSE06 band edges of a bulk crystal in our DFT code (40 atoms): 116 s on 60 vCPUs (AMD EPYC).", "HSE06 band edges of a bulk crystal in our DFT code (3 atoms): 8 s on 16 vCPUs (AMD EPYC).", "r²SCAN+rVV10 relaxation of a slab in our DFT code, 2 runs (380 atoms): 1,737 to 1,772 s each on 60 vCPUs (AMD EPYC, Intel Xeon).", "r²SCAN+rVV10 single point of a slab in our DFT code, 2 runs (380 atoms): 886 to 2,365 s each on 60 vCPUs (AMD EPYC, Intel Xeon).", "r²SCAN+rVV10 relaxation of a slab in our DFT code, 3 runs (180 to 200 atoms): 201 to 340 s each on 16 vCPUs (AMD EPYC, Intel Xeon).", "r²SCAN+rVV10 single point of a slab in our DFT code, 3 runs (180 to 200 atoms): 276 to 449 s each on 16 vCPUs (AMD EPYC)."]}